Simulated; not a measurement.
{"formula": "Sr2Nb2O7", "space_group": "Cmcm", "property": "infrared spectrum", "method": {"name": "r²SCAN, from the harmonic vibrations at Γ and the Born charges", "program": "dft", "known_error": "In our tests of r²SCAN on 200 measured infrared and Raman lines of 41 crystals, half of the frequencies were within 1.6% and nine in ten within 7%, soft ones worst, but no intensity was compared with a measurement."}, "notes": ["By symmetry, the optical modes are 10Ag + 8B1g + 2B2g + 10B3g, seen in Raman spectra alone; 11B1u + 11B2u + 8B3u, seen in infrared spectra alone; and 3Au, seen in neither.", "Only a few kinds of bond are examined in naming a mode's motion, so it may also stretch others.", "The lines are at their harmonic, transverse frequencies, and a negative one is imaginary. Stability away from Γ wasn't calculated. Intensities are areas, averaged over directions and for a mole of the formula as it's written. A relative one has the largest as 100, and is null where symmetry forbids the line. Brackets give the direction of the field that is absorbed. Only the main shares of the kinetic energy are given.", "The remaining notes are on the crystal's structure and ground state.", "The gap in r²SCAN is typically 20 to 30% too narrow, by our tests."], "caution": "Some of these results are doubtful; see the notes after them.", "structure": {"cell": {"a": 3.968, "b": 27.192, "c": 5.706}, "sites": [["Sr", "4c", 0, 0.2881, 0.25], ["Sr", "4c", 0, 0.5528, 0.25], ["Nb", "4c", 0, 0.1608, 0.25], ["Nb", "4c", 0, 0.9444, 0.25], ["O", "4a", 0, 0, 0], ["O", "4c", 0, 0.4528, 0.25], ["O", "4c", 0, 0.6504, 0.25], ["O", "8f", 0, 0.0997, 0.0071], ["O", "8f", 0, 0.2072, 0.0117]], "relaxed_in": "r²SCAN", "starting_structure": "a guess, made by putting other elements into another crystal's structure, and relaxing or resizing it with learned potentials"}, "values": {"infrared_active_lines": 30, "strongest_line_cm-1": null, "as_calculated_for_the_unstable_structure": {"strongest_line_cm-1": 580, "its_intensity_km_per_mol": 2100, "total_intensity_km_per_mol": 17766, "highest_polar_longitudinal_frequency_cm-1": 859, "lines": [{"frequency_cm-1": -61, "symmetry": "B1u (∥ c)", "relative_intensity": 53, "raman_active": false, "kinetic_energy": "O 77%, Sr 18%"}, {"frequency_cm-1": 25, "symmetry": "B1u (∥ c)", "relative_intensity": 45, "raman_active": false, "kinetic_energy": "O 77%, Sr 22%"}, {"frequency_cm-1": 33, "symmetry": "B1g", "relative_intensity": null, "raman_active": true, "kinetic_energy": "Nb 91%"}, {"frequency_cm-1": 45, "symmetry": "B3u (∥ a)", "relative_intensity": 67, "raman_active": false, "kinetic_energy": "Nb 81%, O 16%"}, {"frequency_cm-1": 61, "symmetry": "B3u (∥ a)", "relative_intensity": 58, "raman_active": false, "kinetic_energy": "Sr 52%, Nb 30%, O 18%"}, {"frequency_cm-1": 66, "symmetry": "B3g", "relative_intensity": null, "raman_active": true, "kinetic_energy": "Sr 49%, Nb 38%"}, {"frequency_cm-1": 76, "symmetry": "B1g", "relative_intensity": null, "raman_active": true, "kinetic_energy": "Nb 69%, Sr 30%"}, {"frequency_cm-1": 85, "symmetry": "B1u (∥ c)", "relative_intensity": 3, "raman_active": false, "kinetic_energy": "Sr 57%, O 37%"}, {"frequency_cm-1": 92, "symmetry": "B3g", "relative_intensity": null, "raman_active": true, "kinetic_energy": "Sr 61%, Nb 26%"}, {"frequency_cm-1": 103, "symmetry": "Ag", "relative_intensity": null, "raman_active": true, "kinetic_energy": "Sr 82%"}, {"frequency_cm-1": 106, "symmetry": "B2u (∥ b)", "relative_intensity": 14, "raman_active": false, "kinetic_energy": "Sr 83%"}, {"frequency_cm-1": 117, "symmetry": "B1g", "relative_intensity": null, "raman_active": true, "kinetic_energy": "Sr 66%, Nb 33%"}, {"frequency_cm-1": 120, "symmetry": "Ag", "relative_intensity": null, "raman_active": true, "kinetic_energy": "Sr 92%"}, {"frequency_cm-1": 122, "symmetry": "B3u (∥ a)", "relative_intensity": 27, "raman_active": false, "kinetic_energy": "Sr 47%, O 41%"}, {"frequency_cm-1": 124, "symmetry": "B1u (∥ c)", "relative_intensity": 0, "raman_active": false, "kinetic_energy": "O 41%, Nb 33%, Sr 26%"}, {"frequency_cm-1": 127, "symmetry": "B1g", "relative_intensity": null, "raman_active": true, "kinetic_energy": "Sr 77%, O 17%"}, {"frequency_cm-1": 135, "symmetry": "B2u (∥ b)", "relative_intensity": 5, "raman_active": false, "kinetic_energy": "Sr 65%, Nb 24%"}, {"frequency_cm-1": 136, "symmetry": "B3u (∥ a)", "relative_intensity": 62, "raman_active": false, "kinetic_energy": "Sr 43%, Nb 37%, O 20%"}, {"frequency_cm-1": 137, "symmetry": "B3g", "relative_intensity": null, "raman_active": true, "kinetic_energy": "Sr 44%, O 44%"}, {"frequency_cm-1": 158, "symmetry": "B3g", "relative_intensity": null, "raman_active": true, "kinetic_energy": "O 68%, Sr 23%"}, {"frequency_cm-1": 164, "symmetry": "Ag", "relative_intensity": null, "raman_active": true, "kinetic_energy": "Nb 56%, O 28%, Sr 16%"}, {"frequency_cm-1": 202, "symmetry": "B1g", "relative_intensity": null, "raman_active": true, "kinetic_energy": "O 86%"}, {"frequency_cm-1": 207, "symmetry": "B2u (∥ b)", "relative_intensity": 5, "raman_active": false, "kinetic_energy": "Nb 53%, O 42%"}, {"frequency_cm-1": 211, "symmetry": "B1u (∥ c)", "relative_intensity": 4, "raman_active": false, "kinetic_energy": "O 49%, Nb 32%, Sr 19%"}, {"frequency_cm-1": 218, "symmetry": "B3g", "relative_intensity": null, "raman_active": true, "kinetic_energy": "O 78%, Nb 20%"}, {"frequency_cm-1": 227, "symmetry": "B1u (∥ c)", "relative_intensity": 40, "raman_active": false, "kinetic_energy": "O 55%, Nb 32%"}, {"frequency_cm-1": 231, "symmetry": "Ag", "relative_intensity": null, "raman_active": true, "kinetic_energy": "O 50%, Nb 45%"}, {"frequency_cm-1": 231, "symmetry": "Au", "relative_intensity": null, "raman_active": false, "kinetic_energy": "O 100%"}, {"frequency_cm-1": 243, "symmetry": "B3g", "relative_intensity": null, "raman_active": true, "kinetic_energy": "O 84%"}, {"frequency_cm-1": 244, "symmetry": "B1u (∥ c)", "relative_intensity": 0, "raman_active": false, "kinetic_energy": "O 92%"}, {"frequency_cm-1": 250, "symmetry": "B2u (∥ b)", "relative_intensity": 0, "raman_active": false, "kinetic_energy": "O 90%"}, {"frequency_cm-1": 255, "symmetry": "B3u (∥ a)", "relative_intensity": 15, "raman_active": false, "kinetic_energy": "O 90%"}, {"frequency_cm-1": 265, "symmetry": "B2g", "relative_intensity": null, "raman_active": true, "kinetic_energy": "O 100%"}, {"frequency_cm-1": 295, "symmetry": "B3g", "relative_intensity": null, "raman_active": true, "kinetic_energy": "O 73%, Nb 22%"}, {"frequency_cm-1": 304, "symmetry": "B1u (∥ c)", "relative_intensity": 6, "raman_active": false, "kinetic_energy": "O 70%, Nb 26%"}, {"frequency_cm-1": 306, "symmetry": "Au", "relative_intensity": null, "raman_active": false, "kinetic_energy": "O 100%"}, {"frequency_cm-1": 315, "symmetry": "Ag", "relative_intensity": null, "raman_active": true, "kinetic_energy": "O 97%"}, {"frequency_cm-1": 325, "symmetry": "B2u (∥ b)", "relative_intensity": 74, "raman_active": false, "kinetic_energy": "O 71%, Nb 26%"}, {"frequency_cm-1": 328, "symmetry": "Au", "relative_intensity": null, "raman_active": false, "kinetic_energy": "O 100%"}, {"frequency_cm-1": 332, "symmetry": "B3u (∥ a)", "relative_intensity": 14, "raman_active": false, "kinetic_energy": "O 92%"}, {"frequency_cm-1": 340, "symmetry": "B1g", "relative_intensity": null, "raman_active": true, "kinetic_energy": "O 95%"}, {"frequency_cm-1": 354, "symmetry": "B2g", "relative_intensity": null, "raman_active": true, "kinetic_energy": "O 100%"}, {"frequency_cm-1": 365, "symmetry": "B2u (∥ b)", "relative_intensity": 12, "raman_active": false, "kinetic_energy": "O 80%, Nb 18%"}, {"frequency_cm-1": 368, "symmetry": "Ag", "relative_intensity": null, "raman_active": true, "kinetic_energy": "O 77%, Nb 22%"}, {"frequency_cm-1": 393, "symmetry": "B3g", "relative_intensity": null, "raman_active": true, "kinetic_energy": "O 51%, Nb 44%"}, {"frequency_cm-1": 428, "symmetry": "Ag", "relative_intensity": null, "raman_active": true, "kinetic_energy": "O 83%, Nb 16%"}, {"frequency_cm-1": 433, "symmetry": "B2u (∥ b)", "relative_intensity": 7, "raman_active": false, "kinetic_energy": "O 91%"}, {"frequency_cm-1": 448, "symmetry": "Ag", "relative_intensity": null, "raman_active": true, "kinetic_energy": "O 79%, Nb 21%"}, {"frequency_cm-1": 457, "symmetry": "B2u (∥ b)", "relative_intensity": 1, "raman_active": false, "kinetic_energy": "O 94%"}, {"frequency_cm-1": 497, "symmetry": "B1g", "relative_intensity": null, "raman_active": true, "kinetic_energy": "O 100%", "motion": "stretches Nb–O"}, {"frequency_cm-1": 501, "symmetry": "B3u (∥ a)", "relative_intensity": 23, "raman_active": false, "kinetic_energy": "O 100%", "motion": "stretches Nb–O"}, {"frequency_cm-1": 528, "symmetry": "B1g", "relative_intensity": null, "raman_active": true, "kinetic_energy": "O 100%", "motion": "stretches Nb–O"}, {"frequency_cm-1": 539, "symmetry": "B1u (∥ c)", "relative_intensity": 41, "raman_active": false, "kinetic_energy": "O 99%", "motion": "stretches Nb–O"}, {"frequency_cm-1": 558, "symmetry": "B3u (∥ a)", "relative_intensity": 67, "raman_active": false, "kinetic_energy": "O 100%", "motion": "stretches Nb–O"}, {"frequency_cm-1": 580, "symmetry": "B1u (∥ c)", "relative_intensity": 100, "raman_active": false, "kinetic_energy": "O 93%", "motion": "stretches Nb–O"}, {"frequency_cm-1": 598, "symmetry": "B3g", "relative_intensity": null, "raman_active": true, "kinetic_energy": "O 92%", "motion": "stretches Nb–O"}, {"frequency_cm-1": 606, "symmetry": "B2u (∥ b)", "relative_intensity": 89, "raman_active": false, "kinetic_energy": "O 92%", "motion": "stretches Nb–O"}, {"frequency_cm-1": 667, "symmetry": "B1u (∥ c)", "relative_intensity": 1, "raman_active": false, "kinetic_energy": "O 85%", "motion": "stretches Nb–O"}, {"frequency_cm-1": 701, "symmetry": "B3g", "relative_intensity": null, "raman_active": true, "kinetic_energy": "O 85%", "motion": "stretches Nb–O"}, {"frequency_cm-1": 797, "symmetry": "B2u (∥ b)", "relative_intensity": 10, "raman_active": false, "kinetic_energy": "O 95%", "motion": "stretches Nb–O"}, {"frequency_cm-1": 833, "symmetry": "Ag", "relative_intensity": null, "raman_active": true, "kinetic_energy": "O 87%", "motion": "stretches Nb–O"}, {"frequency_cm-1": 854, "symmetry": "Ag", "relative_intensity": null, "raman_active": true, "kinetic_energy": "O 95%", "motion": "stretches Nb–O"}, {"frequency_cm-1": 858, "symmetry": "B2u (∥ b)", "relative_intensity": 0, "raman_active": false, "kinetic_energy": "O 96%", "motion": "stretches Nb–O"}]}}, "ground_state": {"method": "r²SCAN", "program": "dft", "energy_above_hull_meV_per_atom": 6, "magnetic_order": "none"}, "notes_on_the_results": {"notes": ["The second strongest line, at 606 cm⁻¹, is 89% as strong as the strongest, so a small error could make them change places. No line or strength counts as a value, since the structure is unstable.", "The Born charges, as means over directions and each element's atoms, are 2.57 for Sr, 7.25 for Nb and −2.81 for O. A line's dipole needn't follow from the mean Born charges, since their principal values run from −6.13 to −1.29 for O.", "An imaginary frequency means that in r²SCAN the crystal would distort along that vibration. Moving the atoms along the vibration at 61i cm⁻¹ would lower the space group to Cmc2_1.", "The remaining notes are on the crystal's structure and ground state.", "The crystal lies 6 meV per atom above another structure of this formula, in space group Pna2_1."]}, "run_times": {"this_property": ["r²SCAN DFPT Γ-point phonons, permittivity and Born charges with their ground state (22 atoms, 60 k-points, further k-points of its own for the field's response): 72 s on 16 vCPUs (AMD EPYC)."]}}